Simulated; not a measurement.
{"material": "amorphous Si₅₉Y₄₁ oxynitride with 23% N", "family": "silicate, aluminate and oxynitride glasses", "design": {"Al": 0, "Mg": 0, "Sr": 0, "La": 0, "Y": 41, "Sc": 0, "Ta": 0, "Ti": 0, "nitrogen": 23}, "nominal_atomic_percent": {"Si": 22.61, "Y": 15.71, "O": 47.5, "N": 14.19}, "method": "One small cell of this glass, which a learned potential quenched from the melt. r²SCAN in the DFT code relaxed the atoms without spin, in a cell whose volume the potential had set, and HSE06 was run on the result. A gap lies between a cell's highest filled and lowest empty levels at Γ, so tail and defect states count. The formation energy is from the elements' crystals and O₂ and N₂ molecules, with no correction. The quench is many orders of magnitude faster than any real melt's, and the glass has no hydrogen or pores, so a deposited film may be denser or lighter. This composition may crystallise, unmix or lose nitrogen when it is really melted.", "check_against_measurements": "None of these values has been checked against measurements.", "atoms_in_the_cell": {"N": 11, "O": 39, "Si": 18, "Y": 13}, "shows_crystalline_order": false, "formation_energy_ev_per_atom": -2.854, "r2scan_gap_ev": 4.042, "hse06_gap_ev": 4.971, "relaxation": {"converged": true, "steps": 8, "energy_change_ev": -0.114, "largest_force_left_ev_per_angstrom": 0.019}, "structure_from_the_learned_potential": {"cubic_cell_side_angstrom": 10.228, "positions_angstrom": {"N": [[3.848, 1.501, 7.814], [1.07, 2.382, 8.032], [0.228, 9.44, 0.683], [8.75, 8.378, 2.996], [9.65, 5.748, 6.82], [5.731, 7.713, 0.157], [0.852, 9.888, 3.313], [0.991, 7.205, 2.422], [7.925, 6.172, 1.146], [8.46, 5.606, 3.809], [3.04, 8.827, 1.001]], "O": [[1.89, 6.753, 6.136], [10.04, 8.278, 5.399], [9.599, 3.109, 1.921], [6.632, 3.638, 3.767], [6.284, 7.12, 3.039], [7.49, 8.181, 5.51], [4.292, 5.27, 4.596], [6.344, 0.687, 2.365], [3.518, 0.427, 3.486], [0.535, 7.592, 8.312], [2.102, 1.122, 1.257], [4.618, 8.011, 6.25], [5.492, 0.671, 10.11], [3.388, 7.85, 3.475], [6.427, 9.317, 7.481], [1.803, 4.653, 3.844], [8.194, 0.67, 0.515], [8.687, 0.291, 5.058], [6.648, 2.797, 0.697], [4.675, 3.993, 7.597], [3.865, 6.909, 8.79], [5.235, 5.019, 0.153], [3.881, 3.432, 2.81], [9.27, 0.041, 8.399], [5.891, 2.112, 6.087], [5.679, 9.784, 4.673], [3.508, 6.272, 1.346], [8.909, 3.152, 5.104], [7.6, 6.251, 8.584], [1.881, 5.068, 7.969], [8.242, 8.409, 9.756], [1.421, 2.173, 3.474], [7.214, 4.913, 6.177], [0.381, 4.297, 9.999], [3.484, 2.932, 5.402], [2.259, 10.204, 9.072], [2.716, 3.497, 10.004], [8.363, 3.657, 8.256], [1.727, 0.254, 6.491]], "Si": [[1.888, 9.898, 0.405], [0.139, 8.68, 2.297], [3.269, 4.072, 4.213], [2.055, 0.791, 2.909], [0.899, 6.309, 7.44], [7.891, 6.815, 2.755], [5.99, 8.875, 5.964], [9.106, 9.804, 9.954], [4.526, 6.489, 10.206], [7.79, 4.333, 4.71], [1.486, 3.756, 8.929], [2.196, 1.109, 7.791], [8.232, 5.087, 7.462], [7.292, 7.092, 10.107], [2.611, 7.529, 2.052], [6.682, 1.174, 0.861], [4.51, 2.604, 6.725], [8.73, 8.939, 4.648]], "Y": [[3.956, 5.949, 6.764], [8.806, 8.162, 7.496], [5.097, 8.966, 2.559], [1.533, 3.627, 1.727], [4.742, 2.945, 9.589], [9.495, 1.708, 3.502], [9.283, 1.892, 7.085], [5.464, 5.1, 2.524], [5.344, 1.71, 4.066], [2.146, 8.891, 5.137], [8.518, 4.09, 0.368], [4.629, 9.27, 8.849], [0.287, 6.086, 4.48]]}}, "structure_relaxed_by_dft": {"cubic_cell_side_angstrom": 10.228, "positions_angstrom": {"N": [[3.834, 1.495, 7.792], [1.036, 2.371, 8.018], [0.21, 9.428, 0.695], [8.747, 8.369, 3.016], [9.664, 5.753, 6.819], [5.731, 7.722, 0.137], [0.83, 9.887, 3.318], [0.988, 7.205, 2.453], [7.904, 6.165, 1.157], [8.45, 5.622, 3.84], [3.012, 8.84, 1.025]], "O": [[1.911, 6.733, 6.136], [10.053, 8.254, 5.414], [9.607, 3.129, 1.918], [6.63, 3.64, 3.774], [6.277, 7.117, 3.046], [7.516, 8.205, 5.561], [4.274, 5.262, 4.592], [6.36, 0.687, 2.351], [3.484, 0.422, 3.512], [0.597, 7.561, 8.332], [2.056, 1.117, 1.263], [4.683, 8.029, 6.315], [5.474, 0.724, 10.094], [3.386, 7.858, 3.476], [6.428, 9.443, 7.478], [1.804, 4.635, 3.825], [8.172, 0.695, 0.479], [8.72, 0.286, 5.071], [6.65, 2.827, 0.722], [4.681, 3.992, 7.556], [3.846, 6.92, 8.797], [5.22, 5.029, 0.137], [3.884, 3.425, 2.798], [9.307, 0.023, 8.414], [5.875, 2.095, 6.074], [5.693, 9.787, 4.671], [3.534, 6.302, 1.36], [8.898, 3.151, 5.115], [7.638, 6.232, 8.603], [1.89, 5.037, 7.961], [8.236, 8.41, 9.75], [1.406, 2.167, 3.462], [7.209, 4.9, 6.193], [0.383, 4.301, 9.987], [3.494, 2.907, 5.366], [2.24, 10.212, 9.076], [2.71, 3.451, 9.97], [8.37, 3.642, 8.24], [1.709, 0.229, 6.507]], "Si": [[1.871, 9.895, 0.398], [0.125, 8.671, 2.31], [3.266, 4.06, 4.2], [2.036, 0.781, 2.906], [0.931, 6.285, 7.442], [7.884, 6.811, 2.765], [6.026, 8.924, 5.991], [9.094, 9.805, 9.964], [4.519, 6.502, 10.199], [7.781, 4.336, 4.722], [1.473, 3.741, 8.918], [2.178, 1.1, 7.791], [8.252, 5.078, 7.452], [7.29, 7.094, 10.107], [2.605, 7.536, 2.059], [6.664, 1.203, 0.854], [4.494, 2.599, 6.701], [8.749, 8.936, 4.674]], "Y": [[3.996, 5.986, 6.75], [8.899, 8.118, 7.523], [5.085, 8.96, 2.578], [1.529, 3.599, 1.698], [4.75, 2.963, 9.547], [9.502, 1.706, 3.493], [9.261, 1.86, 7.084], [5.448, 5.089, 2.51], [5.327, 1.721, 4.059], [2.111, 8.895, 5.12], [8.526, 4.102, 0.359], [4.645, 9.29, 8.815], [0.295, 6.077, 4.477]]}}, "run_times": ["a learned potential's quench at 7 K/ps in LAMMPS, 4 melts to a run, 4 runs (399 to 402 atoms): 3,577 to 4,569 s each on 4 vCPUs (AMD EPYC).", "a learned potential's quench of 6 small cells in LAMMPS (81 atoms): 302 s on 4 vCPUs (AMD EPYC).", "r²SCAN relaxation, 6 runs (78 to 81 atoms): 28 to 130 s each on 16 vCPUs (AMD EPYC, Intel Xeon).", "r²SCAN single point, 6 runs (78 to 81 atoms): 7 to 13 s each on 16 vCPUs (AMD EPYC, Intel Xeon).", "HSE06 single point, 6 runs (78 to 81 atoms): 14 to 35 s each on 16 vCPUs (AMD EPYC, Intel Xeon)."]}